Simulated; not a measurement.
{"series": "Adsorption of SiMe3(NMe2) on NHx-ended silicon nitride", "what_changes": "its form and face", "about": "These values are gathered from the members' own records, and the series may have further members that aren't given here. A pair of members is compared in the methods that have both. The methods disagree on it if two put it in opposite orders, each by more than any stated margin, and it's otherwise too close to tell if one is within that margin. Signs are counted likewise. A percentage is null where the mean size is within the margin. Agreement between methods doesn't show that they're right.", "quantities": [{"quantity": "adsorption energy, in eV", "methods_and_checks": ["Plane-wave PAW DFT, with one adsorbate in a periodic slab's cell. A learned potential proposed the poses, r²SCAN+rVV10 relaxed the best, and the other functionals took its lowest structure, which they relaxed again on metals and left as it was elsewhere, so another form may be lower in them. Each value is for the lowest structure found in which the adsorbate stays whole, counted from the clean slab and the free adsorbate, and is negative for binding. A member that reacted in every start, or in effect in its lowest structure, is missing. Reactions weren't searched for and no barrier was calculated, so a member with no remark on a lower product may be only metastable too. Members can also differ in their cell, as each one's coverage shows, and unlike surfaces in their slab's thickness and in how fully they're ended."], "members": [{"member": "β-Si₃N₄(0001) with 6.0 NH₂ and 6.0 NH per nm²", "note": "0.7 per nm²; hydrogen-bonded; its class is unchecked against measurements", "r²SCAN+rVV10": -0.54, "rev-vdW-DF2": -0.5, "RPBE-D3": -0.57, "HSE06-D3": -0.62, "ωB97M-V": -0.57}, {"member": "β-Si₃N₄(10-10) with 4.5 NH₂ and 4.5 NH per nm²", "note": "0.8 per nm²; no bond to the surface; its class is unchecked against measurements", "r²SCAN+rVV10": -0.7, "rev-vdW-DF2": -0.65, "RPBE-D3": -0.76, "HSE06-D3": -0.8, "ωB97M-V": -0.78}, {"member": "amorphous Si₃N₄ with 4.3 NH₂ and 4.3 NH per nm²", "note": "0.9 per nm²; hydrogen-bonded; counted from a metastable form of the clean slab; its class is unchecked against measurements", "r²SCAN+rVV10": -0.71, "rev-vdW-DF2": -0.64, "RPBE-D3": -0.74, "HSE06-D3": -0.76, "ωB97M-V": -0.78}], "agreement": {"margin": 0.05, "all methods": {"on_each_member's_sign": {"agree": 3, "disagree": 0}, "on_each_pair's_order": {"agree": 2, "disagree": 0, "too_close_to_tell": 1}}, "rev-vdW-DF2 against r²SCAN+rVV10": {"on_each_member's_sign": {"agree": 3, "disagree": 0}, "on_each_pair's_order": {"agree": 2, "disagree": 0, "too_close_to_tell": 1}, "mean_difference": 0.0533, "mean_absolute_difference_as_percent_of_the_mean_size": 8.2, "mean_absolute_difference_in_changes_between_members_as_percent_of_their_mean_size": 17.6}, "RPBE-D3 against r²SCAN+rVV10": {"on_each_member's_sign": {"agree": 3, "disagree": 0}, "on_each_pair's_order": {"agree": 2, "disagree": 0, "too_close_to_tell": 1}, "mean_difference": -0.04, "mean_absolute_difference_as_percent_of_the_mean_size": 6.2, "mean_absolute_difference_in_changes_between_members_as_percent_of_their_mean_size": 17.6}, "HSE06-D3 against r²SCAN+rVV10": {"on_each_member's_sign": {"agree": 3, "disagree": 0}, "on_each_pair's_order": {"agree": 2, "disagree": 0, "too_close_to_tell": 1}, "mean_difference": -0.0767, "mean_absolute_difference_as_percent_of_the_mean_size": 11.8, "mean_absolute_difference_in_changes_between_members_as_percent_of_their_mean_size": 29.4}, "ωB97M-V against r²SCAN+rVV10": {"on_each_member's_sign": {"agree": 3, "disagree": 0}, "on_each_pair's_order": {"agree": 2, "disagree": 0, "too_close_to_tell": 1}, "mean_difference": -0.06, "mean_absolute_difference_as_percent_of_the_mean_size": 9.2, "mean_absolute_difference_in_changes_between_members_as_percent_of_their_mean_size": 29.4}}}]}